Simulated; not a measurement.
{"series": "Reactions with HBr in the gas: protolysis, by its H–Br, at a precursor's MeCp", "what_changes": "the precursor, which may be a fragment of one or the product of its earlier exchanges, and may never have been made", "about": "These values are gathered from the members' own records, and the series may have further members that aren't given here. A pair of members is compared in the methods that have both. The methods disagree on it if two put it in opposite orders, each by more than any stated margin, and it's otherwise too close to tell if one is within that margin. Signs are counted likewise. A percentage is null where the mean size is within the margin. Agreement between methods doesn't show that they're right.", "quantities": [{"quantity": "the reaction's enthalpy at 298 K, in kJ/mol", "methods_and_checks": ["Single points in def2-TZVPD in PySCF, on ωB97X-D3(BJ) structures (or in a few cases ωB97X-V's) that the learned potential OrbMol-v2 proposed, with harmonic thermal terms. Each is one reaction of free molecules in the gas, which was listed by rule, and the pair may react faster in another way. Against measurements on small molecules, ωB97M-V missed three of our five marks. Its reaction enthalpies are off by 7 kJ/mol on average (8%) in 27 cases with no transition metal, which passed, and by 20 (24%) in 14 with one, which missed. Its 16 rates of abstraction are off threefold on average, which passed. Its 12 other rates are off twentyfold, and their changes between like cases by 106%, which missed. The worst are its only two of transition metals: Ti(NMe2)4 with NH3 is ten million times too slow, for no known reason, and Fe(CO)4 with H2, which changes spin, 20,000 times too fast. Its 20 activation energies are off by 7 kJ/mol (42%), which missed. In that order CCSD(T), which lacks that Ti case, is off by 6%, 16%, elevenfold, eightfold and 21%. Four more cases have no calculated rate. Nearly all the rates are of silanes and germanes, and none is of Mo, W, Ru, Rh or Ir, nor of an exchange between centres, a silylation, an addition to an oxo or a transfer of O."], "members": [{"member": "Ir(MeCp)(chd) + HBr → Ir(chd)Br + MeCpH (MeCp is methylcyclopentadienyl, C6H7) (chd is 1,3-cyclohexadiene, C6H8)", "ωB97M-V": 94.2, "PW6B95-D3(BJ)": 85.7, "PBE0-D3(BJ)": 85.3, "r²SCAN-D4": 73.7}, {"member": "Pt(MeCp)(CH3)3 + HBr → Pt(CH3)3Br + MeCpH (MeCp is methylcyclopentadienyl, C6H7)", "ωB97M-V": 31.2, "PW6B95-D3(BJ)": 25.2, "PBE0-D3(BJ)": 21.4, "r²SCAN-D4": 15.2}, {"member": "Rh(MeCp)(chd) + HBr → Rh(chd)Br + MeCpH (MeCp is methylcyclopentadienyl, C6H7) (chd is 1,3-cyclohexadiene, C6H8)", "note": "Its own record has doubts.", "ωB97M-V": 71.8, "PW6B95-D3(BJ)": 67.8, "PBE0-D3(BJ)": 65.7, "r²SCAN-D4": 65.4}], "agreement": {"margin": 4.0, "all methods": {"on_each_member's_sign": {"agree": 3, "disagree": 0}, "on_each_pair's_order": {"agree": 3, "disagree": 0}}, "PW6B95-D3(BJ) against ωB97M-V": {"on_each_member's_sign": {"agree": 3, "disagree": 0}, "on_each_pair's_order": {"agree": 3, "disagree": 0}, "mean_difference": -6.17, "mean_absolute_difference_as_percent_of_the_mean_size": 9.4, "mean_absolute_difference_in_changes_between_members_as_percent_of_their_mean_size": 7.1}, "PBE0-D3(BJ) against ωB97M-V": {"on_each_member's_sign": {"agree": 3, "disagree": 0}, "on_each_pair's_order": {"agree": 3, "disagree": 0}, "mean_difference": -8.27, "mean_absolute_difference_as_percent_of_the_mean_size": 12.6, "mean_absolute_difference_in_changes_between_members_as_percent_of_their_mean_size": 5.9}, "r²SCAN-D4 against ωB97M-V": {"on_each_member's_sign": {"agree": 3, "disagree": 0}, "on_each_pair's_order": {"agree": 3, "disagree": 0}, "mean_difference": -14.3, "mean_absolute_difference_as_percent_of_the_mean_size": 21.8, "mean_absolute_difference_in_changes_between_members_as_percent_of_their_mean_size": 22.4}}}, {"quantity": "the enthalpy of the fastest path's highest saddle over the free reactants at 298 K, in kJ/mol", "methods_and_checks": ["Single points in def2-TZVPD in PySCF, on ωB97X-D3(BJ) structures (or in a few cases ωB97X-V's) that the learned potential OrbMol-v2 proposed, with harmonic thermal terms. Each is one reaction of free molecules in the gas, which was listed by rule, and the pair may react faster in another way. Against measurements on small molecules, ωB97M-V missed three of our five marks. Its reaction enthalpies are off by 7 kJ/mol on average (8%) in 27 cases with no transition metal, which passed, and by 20 (24%) in 14 with one, which missed. Its 16 rates of abstraction are off threefold on average, which passed. Its 12 other rates are off twentyfold, and their changes between like cases by 106%, which missed. The worst are its only two of transition metals: Ti(NMe2)4 with NH3 is ten million times too slow, for no known reason, and Fe(CO)4 with H2, which changes spin, 20,000 times too fast. Its 20 activation energies are off by 7 kJ/mol (42%), which missed. In that order CCSD(T), which lacks that Ti case, is off by 6%, 16%, elevenfold, eightfold and 21%. Four more cases have no calculated rate. Nearly all the rates are of silanes and germanes, and none is of Mo, W, Ru, Rh or Ir, nor of an exchange between centres, a silylation, an addition to an oxo or a transfer of O."], "members": [{"member": "Ir(MeCp)(chd) + HBr → Ir(chd)Br + MeCpH (MeCp is methylcyclopentadienyl, C6H7) (chd is 1,3-cyclohexadiene, C6H8)", "ωB97M-V": 94.2, "PW6B95-D3(BJ)": 86.2, "PBE0-D3(BJ)": 80.5, "r²SCAN-D4": 71.6}, {"member": "Pt(MeCp)(CH3)3 + HBr → Pt(CH3)3Br + MeCpH (MeCp is methylcyclopentadienyl, C6H7)", "ωB97M-V": 76.0, "PW6B95-D3(BJ)": 65.6, "PBE0-D3(BJ)": 56.1, "r²SCAN-D4": 45.7}, {"member": "Rh(MeCp)(chd) + HBr → Rh(chd)Br + MeCpH (MeCp is methylcyclopentadienyl, C6H7) (chd is 1,3-cyclohexadiene, C6H8)", "note": "Its own record has doubts.", "ωB97M-V": 65.3, "PW6B95-D3(BJ)": 57.7, "PBE0-D3(BJ)": 48.5, "r²SCAN-D4": 41.0}], "agreement": {"margin": 4.0, "all methods": {"on_each_member's_sign": {"agree": 3, "disagree": 0}, "on_each_pair's_order": {"agree": 3, "disagree": 0}}, "PW6B95-D3(BJ) against ωB97M-V": {"on_each_member's_sign": {"agree": 3, "disagree": 0}, "on_each_pair's_order": {"agree": 3, "disagree": 0}, "mean_difference": -8.67, "mean_absolute_difference_as_percent_of_the_mean_size": 11.0, "mean_absolute_difference_in_changes_between_members_as_percent_of_their_mean_size": 9.7}, "PBE0-D3(BJ) against ωB97M-V": {"on_each_member's_sign": {"agree": 3, "disagree": 0}, "on_each_pair's_order": {"agree": 3, "disagree": 0}, "mean_difference": -16.8, "mean_absolute_difference_as_percent_of_the_mean_size": 21.4, "mean_absolute_difference_in_changes_between_members_as_percent_of_their_mean_size": 21.5}, "r²SCAN-D4 against ωB97M-V": {"on_each_member's_sign": {"agree": 3, "disagree": 0}, "on_each_pair's_order": {"agree": 3, "disagree": 0}, "mean_difference": -25.7, "mean_absolute_difference_as_percent_of_the_mean_size": 32.8, "mean_absolute_difference_in_changes_between_members_as_percent_of_their_mean_size": 26.6}}}]}